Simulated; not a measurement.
{"series": "On the (111) face of a fluorite difluoride, a metal atom takes 2 PEt₃", "what_changes": "the compound", "about": "These values are gathered from the members' own records, and the series may have further members that aren't given here. A pair of members is compared in the methods that have both. The methods disagree on it if two put it in opposite orders, each by more than any stated margin, and it's otherwise too close to tell if one is within that margin. Signs are counted likewise. A percentage is null where the mean size is within the margin. Agreement between methods doesn't show that they're right.", "quantities": [{"quantity": "the energy of the whole removal from this site, in eV", "methods_and_checks": ["A model of a step in thermal atomic layer etching. Materials and reagents are varied systematically, so this pair needn't be a known or workable etch. Each value is the energy of its equation's right side less the left, so a large positive one is a very unfavourable step. What isn't in square brackets is a gas. Each gas is the one written molecule, though some would condense or form dimers, as those of Al and Ga do strongly. Plane-wave PAW DFT, with no zero-point terms. Learned potentials proposed the structures, r²SCAN+rVV10 converged them, and any other method is a single point on those. RPBE has no dispersion term, so can put a state that dispersion binds, as it does a large adsorbed molecule, far too high. This sort of step hasn't been checked against measurements on surfaces. With two or more ligands on the atom, one search alone can miss a far lower form. "], "members": [{"member": "BaF₂", "note": "[surface] + 2 PEt₃ → [vacancy] + BaF₂(PEt₃)₂.", "r²SCAN+rVV10": 4.68, "HSE06-D3(BJ)": 4.49, "rev-vdW-DF2": 4.32, "RPBE": 3.81, "ωB97M-V": 4.88}, {"member": "SrF₂", "note": "[surface] + 2 PEt₃ → [vacancy] + SrF₂(PEt₃)₂.", "r²SCAN+rVV10": 5.2, "HSE06-D3(BJ)": 4.99, "rev-vdW-DF2": 4.78, "RPBE": 4.24, "ωB97M-V": 5.31}], "agreement": {"margin": 0.03, "all methods but RPBE": {"on_each_member's_sign": {"agree": 2, "disagree": 0}, "on_each_pair's_order": {"agree": 1, "disagree": 0}}, "all methods": {"on_each_member's_sign": {"agree": 2, "disagree": 0}, "on_each_pair's_order": {"agree": 1, "disagree": 0}}, "HSE06-D3(BJ) against r²SCAN+rVV10": {"on_each_member's_sign": {"agree": 2, "disagree": 0}, "on_each_pair's_order": {"agree": 1, "disagree": 0}, "mean_difference": -0.2, "mean_absolute_difference_as_percent_of_the_mean_size": 4.0, "mean_absolute_difference_in_changes_between_members_as_percent_of_their_mean_size": 3.8}, "rev-vdW-DF2 against r²SCAN+rVV10": {"on_each_member's_sign": {"agree": 2, "disagree": 0}, "on_each_pair's_order": {"agree": 1, "disagree": 0}, "mean_difference": -0.39, "mean_absolute_difference_as_percent_of_the_mean_size": 7.9, "mean_absolute_difference_in_changes_between_members_as_percent_of_their_mean_size": 11.5}, "ωB97M-V against r²SCAN+rVV10": {"on_each_member's_sign": {"agree": 2, "disagree": 0}, "on_each_pair's_order": {"agree": 1, "disagree": 0}, "mean_difference": 0.155, "mean_absolute_difference_as_percent_of_the_mean_size": 3.1, "mean_absolute_difference_in_changes_between_members_as_percent_of_their_mean_size": 17.3}, "RPBE against r²SCAN+rVV10": {"on_each_member's_sign": {"agree": 2, "disagree": 0}, "on_each_pair's_order": {"agree": 1, "disagree": 0}, "mean_difference": -0.915, "mean_absolute_difference_as_percent_of_the_mean_size": 18.5, "mean_absolute_difference_in_changes_between_members_as_percent_of_their_mean_size": 17.3}}}, {"quantity": "the energy of the whole removal from the bulk crystal, in eV", "methods_and_checks": ["A model of a step in thermal atomic layer etching. Materials and reagents are varied systematically, so this pair needn't be a known or workable etch. Each value is the energy of its equation's right side less the left, so a large positive one is a very unfavourable step. What isn't in square brackets is a gas. Each gas is the one written molecule, though some would condense or form dimers, as those of Al and Ga do strongly. Plane-wave PAW DFT, with no zero-point terms. Learned potentials proposed the structures, r²SCAN+rVV10 converged them, and any other method is a single point on those. RPBE has no dispersion term, so can put a state that dispersion binds, as it does a large adsorbed molecule, far too high. This sort of step hasn't been checked against measurements on surfaces. With two or more ligands on the atom, one search alone can miss a far lower form. "], "members": [{"member": "BaF₂", "note": "[Ba's share of the crystal] + 2 PEt₃ → BaF₂(PEt₃)₂.", "r²SCAN+rVV10": 2.74, "HSE06-D3(BJ)": 2.64, "rev-vdW-DF2": 2.51, "RPBE": 2.3, "ωB97M-V": 2.83}, {"member": "SrF₂", "note": "[Sr's share of the crystal] + 2 PEt₃ → SrF₂(PEt₃)₂.", "r²SCAN+rVV10": 3.04, "HSE06-D3(BJ)": 2.92, "rev-vdW-DF2": 2.76, "RPBE": 2.48, "ωB97M-V": 3.07}], "agreement": {"margin": 0.03, "all methods but RPBE": {"on_each_member's_sign": {"agree": 2, "disagree": 0}, "on_each_pair's_order": {"agree": 1, "disagree": 0}}, "all methods": {"on_each_member's_sign": {"agree": 2, "disagree": 0}, "on_each_pair's_order": {"agree": 1, "disagree": 0}}, "HSE06-D3(BJ) against r²SCAN+rVV10": {"on_each_member's_sign": {"agree": 2, "disagree": 0}, "on_each_pair's_order": {"agree": 1, "disagree": 0}, "mean_difference": -0.11, "mean_absolute_difference_as_percent_of_the_mean_size": 3.8, "mean_absolute_difference_in_changes_between_members_as_percent_of_their_mean_size": 6.7}, "rev-vdW-DF2 against r²SCAN+rVV10": {"on_each_member's_sign": {"agree": 2, "disagree": 0}, "on_each_pair's_order": {"agree": 1, "disagree": 0}, "mean_difference": -0.255, "mean_absolute_difference_as_percent_of_the_mean_size": 8.8, "mean_absolute_difference_in_changes_between_members_as_percent_of_their_mean_size": 16.7}, "ωB97M-V against r²SCAN+rVV10": {"on_each_member's_sign": {"agree": 2, "disagree": 0}, "on_each_pair's_order": {"agree": 1, "disagree": 0}, "mean_difference": 0.06, "mean_absolute_difference_as_percent_of_the_mean_size": 2.1, "mean_absolute_difference_in_changes_between_members_as_percent_of_their_mean_size": 20.0}, "RPBE against r²SCAN+rVV10": {"on_each_member's_sign": {"agree": 2, "disagree": 0}, "on_each_pair's_order": {"agree": 1, "disagree": 0}, "mean_difference": -0.5, "mean_absolute_difference_as_percent_of_the_mean_size": 17.3, "mean_absolute_difference_in_changes_between_members_as_percent_of_their_mean_size": 40.0}}}]}